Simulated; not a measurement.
{"property": "local vibrational modes of a defect", "host": "β-Si₃N₄", "formula": "Si3N4", "defect": "B on a site of Si paired with an interstitial H", "symbol": "B_Si–H_i", "charge": "0", "space_group_of_the_host": "P6_3/m", "series": ["Local modes of an interstitial H paired with another defect, in β-Si₃N₄", "Local modes of B_Si–H_i in β-Si₃N₄, by charge", "Local modes of B_Si–H_i(0) across hosts"], "method": "Every value is calculated by DFT, and not measured, in the plane-wave PAW program VASP 6.6.1, and is in the meta-GGA r²SCAN unless it's under another method's name. The cell has 84 sites, on the lattice of r²SCAN in our DFT code, with one mean-value k-point, a cutoff of 500 eV and the PAW files B_GW, H_GW, N_GW_new and Si. Each run began with a rough one in PBEsol. The form and spin that it starts from were the lowest at this charge in HSE06, in a search of many sites, shapes and spins in our DFT code, on an earlier build, in which this charge is stable for some Fermi levels. That leaves out states whose carrier spreads into the host's bands. Such a search misses a lower form in about 4% of cases. r²SCAN relaxed that start, and moved each light atom (H#2 and B#1) by ±0.02 Å along three axes. The other force constants began as the perfect supercell's in r²SCAN, with guessed springs for new bonds. Those that a local mode needs were then calculated, by further moves along it, until at least 95% of it lay along calculated moves. That analysis is by our own code. To compare methods, the screened hybrid HSE06 and the GGAs PBEsol and RPBE were each set to relax the defect in that cell, and to move it there along the highest of those modes, up to three (only the highest of a degenerate set), allowing for a small change in their shape. All keep that one lattice. Each method's own would change its values. A stretch's anharmonic levels solve Schrödinger's equation on r²SCAN's curve along that mode alone. That leaves out its coupling to bends, rotation and the neighbours' own motion, which matters most for H between two atoms or in a strong hydrogen bond. There is no dispersion term, spin–orbit coupling, temperature or zero-point expansion of the lattice.", "lab_check": "For modes of H, r²SCAN passed a check against 43 measured lines, mostly stretches, in Si, Ge, III–V and II–VI compounds and oxides. Taking the anharmonic fundamental where one is given, it was 3.3% off on average and 12% at worst, and its changes between defects in one host were 15% off, with the right sign in all 61 that were over 3%. Ten of those stretches have only a harmonic value, which was 5% too high on average. With the same anharmonic shifts, HSE06 was about 4% off (mostly too high), PBEsol 6% (mostly too low) and RPBE 3%. For modes of heavier atoms, r²SCAN passed a check against 45 measured lines in semiconductors, with none in an oxide. It found no mode for one. Its harmonic values of the rest were 2.0% off on average and 9% at worst, and its changes between defects in one host were 8% off, with the right sign in 269 of the 270 that were over 3%. HSE06 was about 2% off, and PBEsol and RPBE 3 to 4% too low. Over both H and heavier atoms, 45 isotope shifts were 4.6% off. Most of the measured lines were read in abstracts, reviews and tables, and no mode in a gap of the host's bands was among them.", "known_error": "In 95 defects in oxides, nitrides and other crystals with wide gaps, a cell of about twice this size changed local modes by 0.5% on average and 2.6% at most, but for one that relaxed otherwise. A 2×2×2 k-mesh changed those of about 120 defects by 0.2% on average and 3% at most. Harder PAW files at 950 eV changed 115 defects' modes by 0.5% on average and 7% at most. Moving every atom changed three defects' by at most 0.2%. A mode near a band's edge can count as local in one cell and not in another, and one can be missed if it's weakly localised, above all in a gap, or if it lies mostly on a displaced neighbour. Under 1,000 cm⁻¹ HSE06's values, which come from its forces, are now and then rough. ", "definitions": "A local mode here lies outside the perfect crystal's phonon bands (over 1% above their top, or in a gap and 2.5% clear of them), and has at least 30% of its kinetic energy on the light atoms and their neighbours. The defect's other atoms may have modes of their own, which are given apart, and only where they were calculated and lie over 2% above the bands. The point group is that of the atoms within about 3 Å of the defect, to 0.05 Å. Modes that it makes degenerate are given as one, at their mean, since the cell's shape and its k-points can split them, and can lower the point group too. Wavenumbers are harmonic unless they're called anharmonic, and are for each element's commonest isotope. Whether a mode shows in infrared absorption or Raman scattering isn't calculated. A light atom's force constants and own wavenumbers are with every other atom held, along its three principal axes, and aren't lines of a spectrum. Its quartiles are those of the wavenumbers among which its kinetic energy along that axis is shared once all atoms move. Inside the host's bands these are rough, since they rest mostly on the perfect crystal's force constants, and are no sharp lines. A small v is a vacancy.", "notes": ["PBEsol has no values, as by our test it relaxed to another structure, or put the unpaired electrons elsewhere."], "structure_in_r²SCAN": {"shape": "One B lies 0.64 Å from a 4-fold site of Si, with 3 N at 1.47 to 1.52 Å. One H lies between the sites, with 1 N at 1.01 Å. Those two atoms are 2.17 Å apart.", "point_group": "C1", "atoms_Å": {"B#1": "0.000 0.000 0.000", "H#2": "-1.771 -0.888 -0.887", "N#3": "-2.283 -1.088 -0.039", "N#4": "-0.608 1.340 -0.014", "N#5": "0.368 -0.629 1.314", "N#6": "0.356 -0.635 -1.335", "N#7": "-2.099 -1.024 -2.864", "Si#8": "-2.370 -2.796 -0.006", "Si#9": "-3.591 0.016 -0.005"}, "largest_force_left_eV/Å": 0.004}, "electrons_in_r²SCAN": {"net_spin_μB": 0, "least_gap_within_one_spin_at_the_k_point_eV": 5.34, "energies_of_other_net_spins_above_it_unrelaxed_eV": {"2 μB": 5.27}}, "top_of_the_host's_phonon_bands_in_r²SCAN": "1121 cm⁻¹, from the force constants of a perfect cell of 168 sites. Those lack the long-range field of the longest longitudinal optical waves, which may lie higher, or in a gap. Without that field a gap among the optical bands can also close, and a mode in it then isn't listed.", "local_modes": [{"r²SCAN_wavenumber_cm⁻¹": 3516, "degeneracy": 1, "lies": "214% above the host's phonon bands", "motion": "It mainly stretches N#3–H#2.", "shares_of_its_kinetic_energy": {"H#2": 0.94, "N#3": 0.06}, "moves_for_a_longest_of_1": {"H#2": "0.53 0.22 -0.82", "N#3": "-0.04 -0.01 0.06"}, "changes_of_bonds_with_those_moves": {"H#2–N#3": 1.07}, "direction_of_H#2's_move": "35° from the c axis", "isotopes_in_r²SCAN": [{"change": "D in place of H at H#2", "wavenumber_cm⁻¹": 2561, "shift_cm⁻¹": -954.9, "ratio_of_H's_to_D's": 1.373}, {"change": "¹⁵N in place of ¹⁴N at N#3", "wavenumber_cm⁻¹": 3509, "shift_cm⁻¹": -6.9}], "anharmonic_in_r²SCAN": {"fundamental_cm⁻¹": 3366, "change_from_the_harmonic_%": -4.3, "first_overtone_cm⁻¹": 6579, "fundamental_with_D_cm⁻¹": 2482, "ratio_of_H's_to_D's": 1.356, "change_in_N#3–H#2_in_Å_and_energy_in_eV": ["-0.257 2.652", "-0.128 0.473", "0.000 0.000", "0.128 0.270", "0.257 0.841", "0.385 1.494"], "notes": ["Of the terms that are left out, the neighbours' giving way to its mean pull would by itself lower it by roughly 2%."]}, "by_method_cm⁻¹": {"r²SCAN": 3516, "HSE06": 3550, "RPBE": 3224}, "methods'_range_as_%_of_their_mean": 9.5}, {"r²SCAN_wavenumber_cm⁻¹": 1225, "degeneracy": 1, "lies": "9% above the host's phonon bands", "motion": "H#2 moves across its bond to N#3: a bend, or wag.", "shares_of_its_kinetic_energy": {"H#2": 0.66, "N#3": 0.2, "B#1": 0.04}, "moves_for_a_longest_of_1": {"B#1": "0.04 -0.07 0.00", "H#2": "0.31 -0.95 -0.04", "N#3": "-0.06 0.13 0.01"}, "changes_of_bonds_with_those_moves": {"B#1–N#4": 0.12}, "direction_of_H#2's_move": "88° from the c axis", "isotopes_in_r²SCAN": [{"change": "D in place of H at H#2", "no_value": "It then mixes with other modes, or no longer counts as local."}, {"change": "¹⁰B in place of ¹¹B at B#1", "wavenumber_cm⁻¹": 1229, "shift_cm⁻¹": 4.2}, {"change": "¹⁵N in place of ¹⁴N at N#3", "wavenumber_cm⁻¹": 1218, "shift_cm⁻¹": -7.5}], "by_method_cm⁻¹": {"r²SCAN": 1225, "HSE06": 1225, "RPBE": 1249}, "methods'_range_as_%_of_their_mean": 1.9}, {"r²SCAN_wavenumber_cm⁻¹": 1157, "degeneracy": 1, "lies": "3% above the host's phonon bands, but so near them that the longest longitudinal optical waves, which the cell lacks, may reach it", "motion": "It mainly stretches N#4–B#1.", "shares_of_its_kinetic_energy": {"B#1": 0.41, "N#4": 0.23, "H#2": 0.06, "N#5": 0.04, "N#6": 0.02}, "moves_for_a_longest_of_1": {"B#1": "0.38 -0.67 0.17", "H#2": "-0.32 0.95 0.04", "N#3": "0.05 -0.13 -0.01", "N#4": "-0.17 0.50 -0.04", "N#5": "-0.14 0.14 -0.09", "N#6": "-0.11 0.09 -0.05"}, "changes_of_bonds_with_those_moves": {"B#1–N#4": 1.29, "B#1–N#5": -0.69, "B#1–N#6": -0.24}, "direction_of_B#1's_move": "78° from the c axis", "isotopes_in_r²SCAN": [{"change": "D in place of H at H#2", "no_value": "It then mixes with other modes, or no longer counts as local."}, {"change": "¹⁰B in place of ¹¹B at B#1", "wavenumber_cm⁻¹": 1180, "shift_cm⁻¹": 23.6}, {"change": "¹⁵N in place of ¹⁴N at N#4", "wavenumber_cm⁻¹": 1149, "shift_cm⁻¹": -8.3}], "by_method_cm⁻¹": {"r²SCAN": 1157, "HSE06": 1171, "RPBE": 1141}, "methods'_range_as_%_of_their_mean": 2.6}, {"r²SCAN_wavenumber_cm⁻¹": 777, "degeneracy": 1, "lies": "in the gap between the host's phonon bands, from 735 to 854 cm⁻¹, but so near them that the longest longitudinal optical waves, which the cell lacks, may reach it", "shares_of_its_kinetic_energy": {"N#3": 0.29, "Si#9": 0.18, "Si#8": 0.13, "H#2": 0.1}, "moves_for_a_longest_of_1": {"H#2": "-0.94 -0.23 -0.24", "N#3": "-0.38 -0.15 0.20", "N#5": "0.01 0.03 0.08", "N#6": "-0.02 0.07 0.03", "N#7": "0.04 0.02 -0.07", "Si#8": "0.05 0.20 -0.06", "Si#9": "0.23 -0.06 -0.07"}, "isotopes_in_r²SCAN": [{"change": "D in place of H at H#2", "wavenumber_cm⁻¹": 764, "shift_cm⁻¹": -13.4, "ratio_of_H's_to_D's": 1.018}]}], "light_atoms_in_r²SCAN": [{"atom": "H#2", "neighbours_Å": {"N#3": 1.01}, "nearest_N_O_or_F_that_it_faces": "N#7, at 2.01 Å from it and 2.83 Å from N#3, with an angle of 137° at the H", "principal_axes": [{"axis": "-0.53 -0.23 0.81", "force_constant_eV/Å²": 43.2, "own_wavenumber_cm⁻¹": 3413, "quartiles_cm⁻¹": [3520, 3520, 3520]}, {"axis": "-0.32 0.95 0.06", "force_constant_eV/Å²": 4.82, "own_wavenumber_cm⁻¹": 1141, "quartiles_cm⁻¹": [1030, 1230, 1230]}, {"axis": "-0.78 -0.23 -0.58", "force_constant_eV/Å²": 1.0, "own_wavenumber_cm⁻¹": 520, "quartiles_cm⁻¹": [180, 420, 710]}], "harmonic_zero_point_energy_saved_by_D_meV": 88}, {"atom": "B#1", "neighbours_Å": {"N#4": 1.472, "N#5": 1.503, "N#6": 1.52}, "principal_axes": [{"axis": "-0.49 0.85 -0.22", "force_constant_eV/Å²": 37.1, "own_wavenumber_cm⁻¹": 957, "quartiles_cm⁻¹": [730, 1040, 1160]}, {"axis": "0.08 -0.20 -0.98", "force_constant_eV/Å²": 32.1, "own_wavenumber_cm⁻¹": 890, "quartiles_cm⁻¹": [690, 940, 1080]}, {"axis": "0.87 0.49 -0.04", "force_constant_eV/Å²": 12.3, "own_wavenumber_cm⁻¹": 551, "quartiles_cm⁻¹": [230, 590, 690]}]}], "bonds_by_method_Å": {"H#2–N#3": {"r²SCAN": 1.01, "HSE06": 1.01, "RPBE": 1.03}, "H#2···N#7": {"r²SCAN": 2.009, "HSE06": 2.003, "RPBE": 1.835}, "mean from B#1 to N#4, N#5 and N#6": {"r²SCAN": 1.498, "HSE06": 1.496, "RPBE": 1.505}}, "host_crystal": {"primitive_cell_Å": ["0.0000 0.0000 -2.9061", "3.8027 -6.5865 0.0000", "-7.6055 0.0000 0.0000"], "supercell_matrices": {"84 sites": [[2, 1, 0], [2, -1, -1], [-2, 0, -1]]}}, "run_times": ["r²SCAN relaxation, force constants and local modes, in VASP, in the small cell (85 atoms): 2,732 s on 16 vCPUs (Intel Xeon).", "HSE06 relaxation and displacements, in VASP, in the small cell (85 atoms): 907 s on 16 vCPUs (Intel Xeon).", "PBEsol relaxation and displacements, in VASP, in the small cell (85 atoms): 387 s on 16 vCPUs (AMD EPYC).", "RPBE relaxation and displacements, in VASP, in the small cell (85 atoms): 405 s on 16 vCPUs (AMD EPYC).", "r²SCAN single point at another spin, in VASP, in the small cell (85 atoms): 132 s on 16 vCPUs (AMD EPYC)."]}